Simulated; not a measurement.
{"formula": "SnSb4Se7", "space_group": "P2_1/m", "property": "band gap", "method": {"name": "HSE06, without phonons or spin–orbit coupling, but for the values that name the coupling", "program": "dft", "known_error": "In our tests on 27 semiconductors to which it gave under 1 eV, HSE06 missed the measured gap by 0.2 eV on average."}, "notes": ["HSE06's band edges were sought on its k-mesh, at points where the ground state's bands lie at or near their edges, and where its own levels pointed to a narrower gap. So a place that symmetry doesn't fix is usually taken from those bands, and is only rough.", "The change that spin–orbit coupling makes to the gap is from HSE06 made self-consistent with it.", "Coordinates of k are in the reciprocal axes of the conventional cell."], "structure": {"cell": {"a": 11.651, "b": 4.019, "c": 14.764, "beta": 104.55}, "sites": [["Sn", "2e", 0.1232, 0.25, 0.2809], ["Sb", "2e", 0.4238, 0.25, 0.8779], ["Sb", "2e", 0.5526, 0.25, 0.617], ["Sb", "2e", 0.8341, 0.25, 0.0248], ["Sb", "2e", 0.8455, 0.25, 0.4612], ["Se", "2e", 0.0241, 0.25, 0.8939], ["Se", "2e", 0.0171, 0.25, 0.6143], ["Se", "2e", 0.2689, 0.25, 0.4605], ["Se", "2e", 0.3869, 0.25, 0.0442], ["Se", "2e", 0.5568, 0.25, 0.3204], ["Se", "2e", 0.7278, 0.25, 0.7643], ["Se", "2e", 0.7485, 0.25, 0.1761]], "relaxed_in": "r²SCAN+rVV10", "starting_structure": "a guess, made by putting other elements into another crystal's structure, and relaxing or resizing it with learned potentials"}, "values": {"band_gap_eV": 0.71, "gap_type": "indirect", "valence_top_at": "Γ", "conduction_bottom_at": "zone-boundary point k = (0.5, 0, 0)", "least_direct_gap_eV": 0.98, "least_direct_gap_at": "near k = (0.17, 0, −0.23)", "band_gap_with_spin_orbit_eV": 0.66, "least_direct_gap_with_spin_orbit_eV": 0.91}, "ground_state": {"method": "r²SCAN+rVV10", "program": "dft", "energy_above_hull_meV_per_atom": 8, "band_gap_eV": 0.44, "band_gap_with_spin_orbit_eV": 0.4, "magnetic_order": "none"}, "notes_on_the_results": {"notes": ["At their nearest, the two edges' k-points lie 0.28 Å⁻¹ apart."]}, "run_times": {"this_property": ["HSE06 single point with band energies (24 atoms, 18 k-points, bands at 5 k-points): 51 s on 32 vCPUs (Intel Xeon).", "HSE06 single point with band energies (24 atoms, 6 k-points, bands at 2 k-points): 44 s on 16 vCPUs (Intel Xeon).", "HSE06+SOC single point with band energies (24 atoms, 6 k-points, bands at 2 k-points): 3.0 min on 32 vCPUs (Intel Xeon).", "Together these used 2.2 vCPU-hours."]}}